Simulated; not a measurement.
{"series": "The ideal strength of hcp crystals in shear on (1 0 -1 1) along [-1 2 -1 0]", "what_changes": "the crystal", "about": "These values are gathered from the members' own records, and the series may have further members that aren't given here. A pair of members is compared in the methods that have both. The methods disagree on it if two put it in opposite orders, each by more than any stated margin, and it's otherwise too close to tell if one is within that margin. Signs are counted likewise. A percentage is null where the mean size is within the margin. Agreement between methods doesn't show that they're right.", "quantities": [{"quantity": "the peak stress, in GPa", "methods_and_checks": ["The ideal strength is the first peak of the true stress against the engineering strain, along a path that keeps the cell's periodicity and the symmetry that the load leaves. It is an upper bound for a crystal with no defects, and real ones usually fail far below it. Each functional followed its own path in VASP 6.6.1 (a patched build). On the cases calculated so far, the main method missed its check against published measurements, most of them taken from abstracts or at second hand: a crystal's lowest limit in shear differed from the stress at an indenter's first pop-in by 38% (1.9 GPa) at the median of 22 crystals, and was the higher in 12, and the order was right in 83% of the pairs whose measurements differ by over 30%."], "members": [{"member": "hcp Co", "note": "The functionals peak at very different strains, so they may not fail in the same way. r²SCAN wrongly puts hcp Co 33 meV an atom above fcc, and in it the basal planes gain about 4 meV an atom by pairing up, even with no load. Where the load's symmetry allows, its path falls into that form, so an early peak of its own is probably the functional's fault.", "PBEsol": 9.0, "r2SCAN": 4.26, "RPBE": 6.14}, {"member": "hcp Ru", "note": "In r²SCAN the path becomes unstable at about 11.4% strain and 20.1 GPa, which is 77% of its highest stress, by a soft phonon at q = (0.5, 0, 0). Beyond that the crystal would leave this path. It may fail there, or turn into a less symmetric form that carries more, which wasn't followed.", "r2SCAN": 26.2, "PBEsol": 27.2, "RPBE": 23.4}], "agreement": {"margin": 0.2, "all methods": {"on_each_member's_sign": {"agree": 2, "disagree": 0}, "on_each_pair's_order": {"agree": 1, "disagree": 0}}, "r2SCAN against PBEsol": {"on_each_member's_sign": {"agree": 2, "disagree": 0}, "on_each_pair's_order": {"agree": 1, "disagree": 0}, "mean_difference": -2.87, "mean_absolute_difference_as_percent_of_the_mean_size": 15.9, "mean_absolute_difference_in_changes_between_members_as_percent_of_their_mean_size": 20.5}, "RPBE against PBEsol": {"on_each_member's_sign": {"agree": 2, "disagree": 0}, "on_each_pair's_order": {"agree": 1, "disagree": 0}, "mean_difference": -3.33, "mean_absolute_difference_as_percent_of_the_mean_size": 18.4, "mean_absolute_difference_in_changes_between_members_as_percent_of_their_mean_size": 5.2}}}, {"quantity": "the strain at the peak, in per cent", "methods_and_checks": ["The ideal strength is the first peak of the true stress against the engineering strain, along a path that keeps the cell's periodicity and the symmetry that the load leaves. It is an upper bound for a crystal with no defects, and real ones usually fail far below it. Each functional followed its own path in VASP 6.6.1 (a patched build). On the cases calculated so far, the main method missed its check against published measurements, most of them taken from abstracts or at second hand: a crystal's lowest limit in shear differed from the stress at an indenter's first pop-in by 38% (1.9 GPa) at the median of 22 crystals, and was the higher in 12, and the order was right in 83% of the pairs whose measurements differ by over 30%."], "members": [{"member": "hcp Co", "note": "The functionals peak at very different strains, so they may not fail in the same way. r²SCAN wrongly puts hcp Co 33 meV an atom above fcc, and in it the basal planes gain about 4 meV an atom by pairing up, even with no load. Where the load's symmetry allows, its path falls into that form, so an early peak of its own is probably the functional's fault.", "PBEsol": 10.5, "r2SCAN": 5.7, "RPBE": 9.7}, {"member": "hcp Ru", "note": "In r²SCAN the path becomes unstable at about 11.4% strain and 20.1 GPa, which is 77% of its highest stress, by a soft phonon at q = (0.5, 0, 0). Beyond that the crystal would leave this path. It may fail there, or turn into a less symmetric form that carries more, which wasn't followed.", "r2SCAN": 18.8, "PBEsol": 18.8, "RPBE": 18.8}], "agreement": {"margin": 2.0, "all methods": {"on_each_member's_sign": {"agree": 2, "disagree": 0}, "on_each_pair's_order": {"agree": 1, "disagree": 0}}, "r2SCAN against PBEsol": {"on_each_member's_sign": {"agree": 2, "disagree": 0}, "on_each_pair's_order": {"agree": 1, "disagree": 0}, "mean_difference": -2.4, "mean_absolute_difference_as_percent_of_the_mean_size": 16.4, "mean_absolute_difference_in_changes_between_members_as_percent_of_their_mean_size": 57.8}, "RPBE against PBEsol": {"on_each_member's_sign": {"agree": 2, "disagree": 0}, "on_each_pair's_order": {"agree": 1, "disagree": 0}, "mean_difference": -0.4, "mean_absolute_difference_as_percent_of_the_mean_size": 2.7, "mean_absolute_difference_in_changes_between_members_as_percent_of_their_mean_size": 9.6}}}]}